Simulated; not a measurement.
{"material": "amorphous As₃₃Si₁₉Te₄₈", "family": "chalcogenide glasses", "design": {"Ge": 0, "As": 33, "Sb": 0, "Si": 19, "Ga": 0, "chalcogens": {"Te": 100}}, "nominal_atomic_percent": {"As": 33, "Si": 19, "Te": 48.0}, "method": "One small cell of this glass, which a learned potential quenched from the melt. r²SCAN-D3 in the DFT code relaxed the atoms without spin, in a cell whose volume the potential had set, and HSE06 was run on the result. A gap lies between a cell's highest filled and lowest empty levels at Γ. The gap without tail states leaves about four orbitals per hundred atoms out of each band. The formation energy is from the elements' crystals, with no correction. The quench is many orders of magnitude faster than any real melt's, and the glass has no hydrogen or pores, so a deposited film may be denser or lighter. This composition may crystallise or unmix when it is really melted. In tests r²SCAN-D3 lowered the potential's resting cells by 20 to 75 meV/atom, so the potential's structures are approximate.", "check_against_measurements": "None of these values has been checked against measurements.", "atoms_in_the_cell": {"As": 26, "Si": 15, "Te": 38}, "shows_crystalline_order": false, "formation_energy_ev_per_atom": 0.06, "r2scan_gap_ev": 0.469, "r2scan_gap_without_tail_states_ev": 1.236, "hse06_gap_ev": 0.729, "hse06_gap_without_tail_states_ev": 1.61, "relaxation": {"converged": true, "steps": 11, "energy_change_ev": -1.733, "largest_force_left_ev_per_angstrom": 0.05}, "structure_from_the_learned_potential": {"cubic_cell_side_angstrom": 13.702, "positions_angstrom": {"As": [[7.867, 7.761, 3.841], [7.315, 0.085, 12.715], [6.93, 2.415, 11.956], [10.769, 1.994, 12.728], [8.816, 0.697, 9.207], [6.45, 5.858, 10.802], [4.406, 3.787, 7.613], [1.024, 2.573, 12.17], [6.838, 13.341, 10.3], [13.16, 1.244, 1.165], [10.774, 11.882, 11.565], [13.118, 12.777, 11.518], [9.327, 5.391, 12.318], [1.439, 8.516, 12.308], [4.108, 3.379, 1.021], [12.242, 4.02, 5.285], [5.097, 7.408, 9.461], [6.238, 12.487, 6.448], [0.401, 12.872, 0.115], [11.663, 7.073, 2.71], [12.182, 2.036, 9.108], [9.842, 4.462, 10.055], [10.56, 2.15, 5.173], [4.101, 3.795, 10.06], [11.67, 5.064, 1.285], [11.863, 0.074, 4.662]], "Si": [[0.351, 3.807, 3.675], [10.333, 12.586, 9.363], [4.754, 9.77, 3.031], [3.291, 6.044, 10.182], [2.165, 2.396, 10.091], [7.785, 5.017, 9.018], [9.162, 2.356, 10.955], [11.334, 0.328, 2.37], [10.785, 5.791, 4.544], [2.122, 0.526, 12.775], [0.238, 7.577, 10.467], [12.715, 1.435, 11.402], [9.721, 13.565, 12.84], [11.474, 6.207, 12.893], [7.585, 12.555, 4.452]], "Te": [[4.04, 0.761, 0.707], [12.456, 13.26, 8.199], [0.784, 2.709, 8.035], [0.908, 1.343, 3.412], [2.109, 12.125, 5.903], [6.935, 3.029, 7.7], [0.537, 4.963, 1.438], [9.492, 8.177, 1.734], [11.57, 8.68, 13.009], [2.953, 13.694, 10.426], [13.633, 8.018, 5.666], [1.588, 6.833, 8.488], [3.027, 10.42, 1.336], [9.025, 10.762, 8.192], [8.287, 7.624, 11.475], [10.928, 7.339, 6.542], [13.034, 5.311, 11.136], [8.071, 6.89, 7.365], [4.322, 13.682, 5.081], [3.027, 6.466, 12.65], [4.342, 3.593, 3.686], [8.397, 5.18, 3.976], [9.657, 2.257, 2.662], [13.453, 10.212, 7.381], [12.155, 9.191, 9.79], [7.076, 1.234, 3.79], [5.551, 7.416, 2.631], [9.955, 11.853, 5.068], [3.362, 9.6, 5.258], [5.87, 9.881, 6.527], [4.88, 10.473, 12.936], [5.02, 6.335, 7.035], [2.265, 5.046, 4.819], [10.084, 12.199, 1.275], [3.004, 10.096, 10.907], [6.765, 11.204, 2.452], [7.266, 10.728, 10.398], [6.699, 3.741, 0.518]]}}, "structure_relaxed_by_dft": {"cubic_cell_side_angstrom": 13.702, "positions_angstrom": {"As": [[7.761, 7.696, 3.968], [7.37, 13.673, 12.758], [6.874, 2.253, 11.933], [10.764, 1.988, 12.612], [8.806, 0.685, 9.197], [6.437, 5.652, 10.619], [4.417, 3.66, 7.472], [0.994, 2.632, 12.132], [6.929, 13.189, 10.361], [13.302, 1.233, 1.078], [10.876, 11.875, 11.556], [13.171, 12.788, 11.427], [9.282, 5.26, 12.197], [1.395, 8.163, 12.629], [4.168, 3.357, 0.928], [12.277, 4.161, 5.1], [5.069, 7.253, 9.363], [6.311, 13.016, 6.553], [0.482, 12.814, 0.014], [11.434, 7.226, 2.614], [12.176, 1.912, 8.967], [9.869, 4.322, 9.946], [10.667, 2.314, 4.901], [4.04, 3.708, 9.913], [11.507, 5.166, 1.23], [11.989, 0.223, 4.564]], "Si": [[0.389, 3.928, 3.532], [10.383, 12.637, 9.382], [4.681, 9.809, 3.434], [3.261, 5.941, 10.056], [2.1, 2.343, 10.024], [7.876, 4.99, 8.841], [9.08, 2.321, 10.93], [11.398, 0.39, 2.264], [10.698, 5.922, 4.516], [2.104, 0.563, 12.667], [0.3, 7.528, 10.608], [12.753, 1.43, 11.297], [9.786, 13.518, 12.844], [11.368, 6.218, 12.765], [7.635, 12.816, 4.55]], "Te": [[4.019, 0.758, 0.621], [12.506, 13.128, 8.125], [0.712, 2.83, 7.994], [0.964, 1.438, 3.351], [2.213, 12.071, 6.289], [6.933, 2.959, 7.601], [0.381, 5.063, 1.313], [9.11, 7.993, 1.699], [11.398, 8.701, 12.762], [2.854, 13.628, 10.297], [0.088, 8.099, 5.139], [1.566, 6.971, 8.543], [2.81, 10.632, 2.006], [9.103, 10.732, 8.273], [8.075, 7.444, 11.584], [10.882, 7.312, 6.628], [12.977, 5.314, 11.082], [8.216, 7.054, 7.415], [4.223, 13.657, 5.105], [3.161, 6.257, 12.552], [4.457, 3.434, 3.568], [8.309, 5.068, 4.181], [9.781, 2.441, 2.369], [13.583, 9.961, 7.174], [12.283, 9.153, 9.864], [7.268, 1.141, 3.083], [5.317, 7.4, 2.999], [9.996, 12.13, 5.16], [3.597, 9.697, 5.818], [6.047, 10.432, 7.061], [4.47, 10.57, 13.443], [4.749, 6.225, 6.977], [2.428, 5.153, 4.442], [10.179, 12.163, 1.315], [2.575, 10.236, 11.516], [6.951, 10.838, 3.057], [7.736, 10.696, 10.704], [6.745, 3.783, 0.395]]}}, "run_times": ["a learned potential's quench at 0.5 K/ps in LAMMPS, 4 melts to a run, 4 runs (400 atoms): 6,336 to 6,481 s each on 4 vCPUs (AMD EPYC).", "a learned potential's quench of 6 small cells in LAMMPS (79 atoms): 223 s on 4 vCPUs (AMD EPYC).", "r²SCAN-D3 relaxation, 6 runs (79 atoms): 116 to 510 s each on 16 vCPUs (Intel Xeon).", "r²SCAN-D3 single point, 6 runs (79 atoms): 22 to 53 s each on 16 vCPUs (Intel Xeon).", "HSE06 single point, 6 runs (79 atoms): 251 to 499 s each on 16 vCPUs (Intel Xeon)."]}